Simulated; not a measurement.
{"series": "Pairs of Na on a site of Cu with a defect on a site of Cu in cuprite Cu2O, at the charge +1", "what_changes": "the partner", "about": "These values are gathered from the members' own records, and the series may have further members that aren't given here. A pair of members is compared in the methods that have both. The methods disagree on it if two put it in opposite orders, each by more than any stated margin, and it's otherwise too close to tell if one is within that margin. Signs are counted likewise. A percentage is null where the mean size is within the margin. Agreement between methods doesn't show that they're right.", "quantities": [{"quantity": "the relaxation volume with the Fermi level tied to the conduction band's edge, in Å³", "methods_and_checks": ["Plane-wave PAW DFT, from supercells' stresses, with each method on its own lattice. Against measurements, and as a share of their mean size, HSE06 missed the volumes of 12 dopants in Si, Ge, GaAs and diamond by 20% on average, the pressure shifts of 16 levels in Si, Ge, GaAs and InP by 19%, and the traceless dipoles of 6 defects in Si and diamond by 26%, with every clear sign right. Most of those levels' shifts are largely the band's own. No other host was checked, and so no oxide or nitride."], "members": [{"member": "Mg on a site of Cu", "HSE06": -7.3, "DD-r²SCAN": -10.0, "r²SCAN": -12.0}, {"member": "Zn on a site of Cu", "HSE06": 14.4, "DD-r²SCAN": 13.2, "r²SCAN": 12.3, "HSEsol": 13.9}], "agreement": {"margin": 0.7, "all methods": {"on_each_member's_sign": {"agree": 2, "disagree": 0}, "on_each_pair's_order": {"agree": 1, "disagree": 0}}, "DD-r²SCAN against HSE06": {"on_each_member's_sign": {"agree": 2, "disagree": 0}, "on_each_pair's_order": {"agree": 1, "disagree": 0}, "mean_difference": -1.95, "mean_absolute_difference_as_percent_of_the_mean_size": 18.0, "mean_absolute_difference_in_changes_between_members_as_percent_of_their_mean_size": 6.9}, "r²SCAN against HSE06": {"on_each_member's_sign": {"agree": 2, "disagree": 0}, "on_each_pair's_order": {"agree": 1, "disagree": 0}, "mean_difference": -3.4, "mean_absolute_difference_as_percent_of_the_mean_size": 31.3, "mean_absolute_difference_in_changes_between_members_as_percent_of_their_mean_size": 12.0}}}]}